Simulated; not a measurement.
{"formula": "Cs4EuMg3F12", "space_group": "R-3m", "property": "Bader charges", "method": {"name": "r²SCAN, with Bader's analysis of the density", "program": "our DFT code", "known_error": "In our tests on over 100 crystals, our DFT code's and VASP's mean charges of an element differed by 0.01 e in the median, and by about 0.3 e at most, in perchlorates, where our DFT code's match a calculation with all the electrons."}, "notes": ["A Bader charge is not an oxidation state: in a salt it's usually smaller, and in an alloy it also counts how the atoms share the space.", "Our own script averages the atoms' charges, and gives any maximum of the density on a bond between two like atoms of a non-metal or metalloid to those atoms.", "The remaining notes are on the crystal's structure and ground state.", "r²SCAN can make the volume of a compound of divalent Eu 5% too small.", "r²SCAN puts europium's filled 4f states too high, so the real gap may be much wider than r²SCAN's.", "r²SCAN can choose the wrong magnetic order, or give one to a crystal that really has none."], "caution": "The crystal's structure or ground state is in some doubt; see the notes after the results.", "values": {"mean_charges_e": {"Cs": 0.91, "Eu": 1.68, "Mg": 1.78, "F": -0.89}, "mean_basin_volumes_Å3": {"Cs": 33.3, "Eu": 18.4, "Mg": 4.5, "F": 15.6}}, "structure": {"cell": {"a": 6.328, "c": 30.475}, "sites": [["Cs", "6c", 0, 0, 0.1321], ["Cs", "6c", 0, 0, 0.2822], ["Eu", "3a", 0, 0, 0], ["Mg", "3b", 0, 0, 0.5], ["Mg", "6c", 0, 0, 0.4113], ["F", "18h", 0.1371, 0.8629, 0.4575], ["F", "18h", 0.1522, 0.8478, 0.622]], "relaxed_in": "r²SCAN", "starting_structure": "a guess, made by putting other elements into another crystal's structure, and relaxing or resizing it with learned potentials"}, "ground_state": {"method": "r²SCAN", "program": "our DFT code", "energy_above_hull_meV_per_atom": 0, "magnetic_order": "ferromagnetic", "kind_of_order_is_decided_in_this_method": false}, "notes_on_the_results": {"notes": ["The remaining notes are on the crystal's structure and ground state.", "The magnetic order is undecided, since the lowest states are too close to rank with confidence.", "The gap depends on the order: in r²SCAN and on the same k-points, another state, with opposed spins and no net moment, has a gap that is 0.05 eV wider."]}, "run_times": {"this_property": ["Our DFT code, r²SCAN single point with Bader charges (20 atoms, 196 k-points, spin-polarised): 25 s on 16 vCPUs (AMD EPYC)."]}}